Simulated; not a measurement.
{"material": "I4/mcm CuAl₂(101) on Fd-3m Si(100)", "family": "metals on semiconductors and insulators", "design": {"substrate": "Si", "film": "CuAl2", "fit": 1}, "method": "One abrupt interface between two stoichiometric slabs in vacuum, at 0 K, with the film strained to the substrate. Indices are on the axes of each space group's standard setting. Each crystal was relaxed beforehand in r²SCAN+rVV10 in VASP. The learned potential PET-MAD ranked its faces and endings, and with D3 chose the arrangement, and but for magnetic metals and some other magnets set the film's thinning and inner displacements and each slab's far face, which DFT holds as they are. r²SCAN+rVV10 in our DFT code (PAW, 480 eV, dipole correction) relaxed up to 6 Å on each side of the interface, and the same atoms of each slab alone, for up to three pairs of endings. The values are those of the pair with the highest work of separation less the cost of its two cuts, which is the potential's less what the bare slabs gain in DFT. Band edges are those of the unstrained bulk crystals in HSE06, plus any spin–orbit shift from r²SCAN in VASP, lined up by the atoms' potentials in each slab's middle, and followed to the interface along any field there.", "check_against_measurements": {"summary": "The barriers were compared with published measurements on 249 pairs, whatever face was measured and with a pair's two barriers related by its measured gap, and were 0.45 eV off for electrons and 0.53 for holes (root mean square), with the largest misses on wide gaps. Their differences between two substrates under one metal beat predicting none, though for electrons only narrowly without the gaps of over 5 eV, but those between two metals on one substrate didn't: they were 0.44 eV off against 0.38, though 70% of those measured at 0.2 eV or more had the right sign. The works were compared with those of 62 pairs, mostly from liquid drops on ceramics or glass and then raised by 28% (the median by which the solid metals' calculated surface energies exceed their liquids' measured surface tensions), and were 0.76 J/m² too high on average, most of all on nitrides, SiC and diamond, and their differences were worse than predicting none (1.04 against 0.54 J/m²). The dipole is unchecked. Where two metals' barriers were calculated to differ by 0.65 eV or more, the measured difference was typically a third of that, so a ranking of metals is the calculation's, and may not hold in real contacts. The 25 electron barriers that were calculated at 0.6 eV or less, with 1.5 eV or more for holes, were 0.5 eV too low on average. About a fifth of the library was added after this comparison: most of its magnets, ordered alloys and semimetals, every crystal of over 24 atoms, and those with Pr, Nd or a noble gas. Eleven electron barriers with those metals, seven of them Cr's, were then 0.77 eV off, or 0.43 without Cr on BN, which was 2.2 eV too low. Three more were stopped unfinished.", "properties": {"electron barrier": {"bar": "missed, with an error in a change of substrate of 0.63 eV, against a bar of 0.40 and 1.31 for predicting no change", "least_change_taken_as_resolved": "0.65 eV"}, "hole barrier": {"bar": "missed, with an error in a change of substrate of 0.80 eV, against a bar of 0.40 and 1.71 for predicting no change", "least_change_taken_as_resolved": "0.8 eV"}}, "failed": {"a barrier's change between two metals on one substrate": "an error of 0.44 eV, against a bar of 0.40 and 0.38 for predicting no change", "work of separation": "an error in a change of 1.04 J/m², against a bar of 0.45 and 0.54 for predicting no change"}}, "known_limit": "Against measurements of liquid metals on crystals with a gap, this method's works of separation did worse than predicting no change. They are those of ideal, clean faces, and can be many times the measured ones, above all on diamond, SiC and nitrides. Our DFT code often warns that a k-mesh, which is shifted off Γ, lacks the crystal's symmetry. For 107 bulk crystals with that warning, the HSE06 gaps were within 0.1 eV of VASP's. Its effect on the slabs is untested.", "warnings": ["Nothing tests how far the two crystals would react in time, or whether this interface could be grown. Other faces, endings or oxygen contents can give very different values."], "caution": "Some of these results are doubtful; see the notes after them.", "substrate": {"formula": "Si", "space_group": "Fd-3m", "lattice_lengths_A": [5.431, 5.431, 5.431], "face": "(100)", "cells_in_the_ending": 1, "outer_planes_before_relaxing": "Si, Si at 1.4 Å, Si at 2.7 Å", "hse06_gap_eV": 1.12, "r2scan_rvv10_gap_without_spin_orbit_coupling_eV": 0.72, "spin_orbit_coupling_included": false, "bare_ionisation_energy_eV": 5.38, "bare_electron_affinity_eV": 4.26}, "film": {"formula": "CuAl2", "space_group": "I4/mcm", "lattice_lengths_A": [5.99, 5.99, 4.791], "face": "(101)", "cells_in_the_ending": 1, "outer_planes_before_relaxing": "Al, Cu at 0.3 Å, Al at 0.7 Å, Al at 1.9 Å", "on_the_relaxed_bare_face": "each element's outermost atom lies at a depth of 0.0 Å for Al and 0.2 Å for Cu", "note": "The lattice lengths are the unstrained crystal's, and the bare levels the strained film's.", "bare_work_function_eV": 4.73}, "fit": "4 cells of CuAl₂(101) on 6 of Si(100), with [10-1] along [011], in 88.5 Å² and 198 atoms; the film is strained by +0.1% and −3.8% in the plane and +2.3% along its normal", "values": {"electron_barrier_eV": 0.55, "hole_barrier_eV": 0.57, "work_of_separation_J_per_m2": 1.87, "shortest_distance_across_A": 2.27, "interface_dipole_eV": -0.09}, "standard_errors": {}, "definitions": {"electron_barrier_eV": "The substrate's conduction edge less the Fermi level.", "hole_barrier_eV": "The Fermi level less the substrate's valence edge.", "work_of_separation_J_per_m2": "The energy to part the interface into two relaxed slabs, with the film still strained.", "shortest_distance_across_A": "The shortest distance between an atom of the substrate and one of the film.", "interface_dipole_eV": "How far joining raises the film's levels against the substrate's, from where a common vacuum level puts them."}, "search": ["the learned potential PET-MAD, with D3's dispersion, relaxed 32 placings, and has a work of separation of 2.07 J/m² for this one", "Si ends, before relaxing and in one cell of its face, in Si, Si at 1.4 Å, Si at 2.7 Å", "CuAl₂ ends, before relaxing and in one cell of its face, in Al, Cu at 0.3 Å, Al at 0.7 Å, Al at 1.9 Å", "the far face of Si, away from the interface, is capped with hydrogen, which the count of atoms includes"], "other_endings": [], "bonding": "shortest distance across 2.27 Å (Cu–Si, the film's atom first); contacts within 1.17 times their covalent radii and 0.7 Å of both atoms' shortest: Cu–Si 5.7 per nm² at 2.27–2.55 Å, Al–Si 9.0 per nm² at 2.48–2.66 Å", "structure": {"cell_A": [[7.681, 0.0, 0.0], [0.0, 11.521, 0.0], [0.0, 0.0, 50.4]], "symbols": "Si Si Si Si Si Si Si Si Si Si Si Si Si Si Si Si Si H H Si Si Si Si Si Si Si Si Si Si Si Si Si Si Si Si Si H H Si Si Si Si Si Si Si Si Si Si Si Si Si Si Si Si Si H H Si Si Si Si Si Si Si Si Si Si Si Si Si Si Si Si Si H H Si Si Si Si Si Si Si Si Si Si Si Si Si Si Si Si Si H H Si Si Si Si Si Si Si Si Si Si Si Si Si Si Si Si Si H H Al Cu Al Al Cu Al Al Cu Al Al Cu Al Al Cu Al Al Cu Al Al Cu Al Al Cu Al Al Cu Al Al Cu Al Al Cu Al Al Cu Al Al Cu Al Al Cu Al Al Cu Al Al Cu Al Al Cu Al Al Cu Al Al Cu Al Al Cu Al Al Cu Al Al Cu Al Al Cu Al Al Cu Al Al Cu Al Al Cu Al Al Cu Al Al Cu Al", "substrate_atoms": 114, "positions_from_the_learned_potential_A": [[1.92, 2.22, 8.28], [7.68, 1.9, 9.57], [0.0, 11.5, 10.92], [1.92, 0.0, 12.28], [1.92, 1.92, 13.63], [0.0, 1.92, 14.99], [0.0, 0.0, 16.35], [1.92, 0.0, 17.71], [1.92, 1.92, 19.06], [0.0, 1.92, 20.42], [0.0, 0.0, 21.78], [1.92, 0.0, 23.14], [1.92, 1.92, 24.5], [0.01, 1.91, 25.84], [0.01, 11.47, 27.15], [1.85, 0.01, 28.61], [1.18, 1.97, 29.85], [1.91, 3.69, 8.05], [1.92, 1.66, 6.9], [1.92, 6.06, 8.28], [7.68, 5.74, 9.57], [0.0, 3.82, 10.92], [1.92, 3.84, 12.28], [1.92, 5.76, 13.63], [0.0, 5.76, 14.99], [0.0, 3.84, 16.35], [1.92, 3.84, 17.71], [1.92, 5.76, 19.06], [0.0, 5.76, 20.42], [0.0, 3.84, 21.78], [1.92, 3.84, 23.14], [1.92, 5.76, 24.5], [0.01, 5.79, 25.8], [0.01, 3.89, 27.13], [1.85, 3.87, 28.58], [2.06, 5.81, 29.92], [1.91, 7.53, 8.05], [1.92, 5.5, 6.9], [1.92, 9.9, 8.28], [7.68, 9.58, 9.57], [0.0, 7.66, 10.92], [1.92, 7.68, 12.28], [1.92, 9.6, 13.63], [0.0, 9.6, 14.99], [0.0, 7.68, 16.35], [1.92, 7.68, 17.71], [1.92, 9.6, 19.06], [0.0, 9.6, 20.42], [0.0, 7.68, 21.78], [1.92, 7.68, 23.14], [1.92, 9.6, 24.5], [7.68, 9.56, 25.83], [7.67, 7.65, 27.21], [1.9, 7.73, 28.57], [1.87, 9.62, 30.06], [1.91, 11.37, 8.05], [1.92, 9.34, 6.9], [5.76, 2.22, 8.28], [3.84, 1.9, 9.57], [3.84, 11.5, 10.92], [5.76, 0.0, 12.28], [5.76, 1.92, 13.63], [3.84, 1.92, 14.99], [3.84, 0.0, 16.35], [5.76, 11.52, 17.71], [5.76, 1.92, 19.06], [3.84, 1.92, 20.42], [3.84, 0.0, 21.78], [5.76, 0.0, 23.14], [5.76, 1.92, 24.5], [3.83, 1.9, 25.86], [3.83, 0.02, 27.3], [5.83, 11.48, 28.58], [6.34, 1.92, 29.81], [5.75, 3.69, 8.05], [5.76, 1.66, 6.9], [5.76, 6.06, 8.28], [3.84, 5.74, 9.57], [3.84, 3.82, 10.92], [5.76, 3.84, 12.28], [5.76, 5.76, 13.63], [3.84, 5.76, 14.99], [3.84, 3.84, 16.35], [5.76, 3.84, 17.71], [5.76, 5.76, 19.06], [3.84, 5.76, 20.42], [3.84, 3.84, 21.78], [5.76, 3.84, 23.14], [5.76, 5.76, 24.5], [3.83, 5.75, 25.88], [3.81, 3.79, 27.25], [5.8, 3.82, 28.49], [5.69, 5.68, 29.91], [5.75, 7.53, 8.05], [5.76, 5.5, 6.9], [5.76, 9.9, 8.28], [3.84, 9.58, 9.57], [3.84, 7.66, 10.92], [5.76, 7.68, 12.28], [5.76, 9.6, 13.63], [3.84, 9.6, 14.99], [3.84, 7.68, 16.35], [5.76, 7.68, 17.71], [5.76, 9.6, 19.06], [3.84, 9.6, 20.42], [3.84, 7.68, 21.78], [5.76, 7.68, 23.14], [5.76, 9.6, 24.5], [3.84, 9.63, 25.88], [3.82, 7.7, 27.22], [5.75, 7.6, 28.58], [5.96, 9.5, 29.87], [5.75, 11.37, 8.05], [5.76, 9.34, 6.9], [1.5, 3.22, 43.5], [7.46, 4.9, 43.33], [2.05, 5.92, 43.02], [3.55, 3.99, 41.71], [5.85, 4.9, 41.34], [0.45, 3.96, 41.03], [1.99, 5.79, 39.78], [4.33, 4.89, 39.44], [6.66, 5.8, 39.14], [0.49, 3.99, 37.86], [2.83, 4.88, 37.54], [1.32, 6.86, 37.23], [6.68, 5.81, 35.94], [1.32, 4.92, 35.62], [3.61, 5.86, 35.32], [1.35, 6.86, 33.97], [7.53, 4.91, 33.69], [2.27, 4.1, 33.38], [3.72, 5.78, 31.79], [5.89, 4.77, 31.97], [0.14, 6.07, 31.43], [1.5, 8.98, 43.5], [7.46, 10.66, 43.33], [2.05, 0.15, 43.02], [3.55, 9.75, 41.71], [5.85, 10.66, 41.34], [0.45, 9.72, 41.03], [1.99, 0.03, 39.78], [4.33, 10.65, 39.44], [6.66, 0.04, 39.14], [0.49, 9.75, 37.86], [2.83, 10.64, 37.54], [1.32, 1.1, 37.23], [6.7, 11.52, 35.99], [1.31, 10.63, 35.64], [3.67, 0.0, 35.34], [1.33, 1.11, 34.13], [7.47, 10.57, 33.7], [2.04, 9.62, 33.46], [3.62, 0.07, 32.46], [5.91, 10.86, 31.82], [0.86, 11.46, 31.62], [5.34, 6.1, 43.5], [3.62, 7.78, 43.33], [5.89, 8.8, 43.02], [7.39, 6.87, 41.71], [2.01, 7.78, 41.34], [4.29, 6.84, 41.03], [5.83, 8.67, 39.78], [0.49, 7.77, 39.44], [2.82, 8.68, 39.14], [4.33, 6.87, 37.86], [6.67, 7.76, 37.54], [5.16, 9.74, 37.23], [2.86, 8.66, 35.91], [5.15, 7.78, 35.58], [7.51, 8.63, 35.33], [5.15, 9.72, 34.01], [3.68, 7.73, 33.48], [6.03, 6.94, 33.37], [7.5, 8.86, 31.8], [2.03, 7.71, 31.64], [4.02, 9.18, 31.39], [5.34, 0.34, 43.5], [3.62, 2.02, 43.33], [5.89, 3.04, 43.02], [7.39, 1.11, 41.71], [2.01, 2.02, 41.34], [4.29, 1.08, 41.03], [5.83, 2.91, 39.78], [0.49, 2.01, 39.44], [2.82, 2.92, 39.14], [4.33, 1.11, 37.86], [6.67, 2.0, 37.54], [5.16, 3.98, 37.23], [2.83, 2.94, 35.98], [5.17, 2.0, 35.7], [7.49, 2.95, 35.35], [5.17, 4.02, 34.18], [3.65, 2.04, 33.84], [6.07, 1.11, 33.58], [7.57, 2.87, 32.24], [2.2, 2.03, 31.9], [4.74, 2.57, 31.64]], "relaxed_positions_A": [[1.92, 2.22, 8.28], [7.68, 1.9, 9.57], [0.0, 11.5, 10.92], [1.92, 0.0, 12.28], [1.92, 1.92, 13.63], [0.0, 1.92, 14.99], [0.0, 0.0, 16.35], [1.92, 0.0, 17.71], [1.92, 1.92, 19.06], [0.0, 1.92, 20.42], [0.0, 0.0, 21.78], [1.92, 0.0, 23.14], [1.92, 1.92, 24.5], [0.01, 1.93, 25.85], [0.0, 11.47, 27.15], [1.84, 0.02, 28.61], [1.14, 1.97, 29.88], [1.91, 3.69, 8.05], [1.92, 1.66, 6.9], [1.92, 6.06, 8.28], [7.68, 5.74, 9.57], [0.0, 3.82, 10.92], [1.92, 3.84, 12.28], [1.92, 5.76, 13.63], [0.0, 5.76, 14.99], [0.0, 3.84, 16.35], [1.92, 3.84, 17.71], [1.92, 5.76, 19.06], [0.0, 5.76, 20.42], [0.0, 3.84, 21.78], [1.92, 3.84, 23.14], [1.92, 5.76, 24.5], [0.0, 5.8, 25.81], [0.01, 3.91, 27.14], [1.84, 3.88, 28.62], [2.09, 5.84, 29.96], [1.91, 7.53, 8.05], [1.92, 5.5, 6.9], [1.92, 9.9, 8.28], [7.68, 9.58, 9.57], [0.0, 7.66, 10.92], [1.92, 7.68, 12.28], [1.92, 9.6, 13.63], [0.0, 9.6, 14.99], [0.0, 7.68, 16.35], [1.92, 7.68, 17.71], [1.92, 9.6, 19.06], [0.0, 9.6, 20.42], [0.0, 7.68, 21.78], [1.92, 7.68, 23.14], [1.92, 9.6, 24.5], [7.68, 9.56, 25.83], [7.66, 7.66, 27.23], [1.9, 7.74, 28.58], [1.88, 9.63, 30.08], [1.91, 11.37, 8.05], [1.92, 9.34, 6.9], [5.76, 2.22, 8.28], [3.84, 1.9, 9.57], [3.84, 11.5, 10.92], [5.76, 0.0, 12.28], [5.76, 1.92, 13.63], [3.84, 1.92, 14.99], [3.84, 0.0, 16.35], [5.76, 11.52, 17.71], [5.76, 1.92, 19.06], [3.84, 1.92, 20.42], [3.84, 0.0, 21.78], [5.76, 0.0, 23.14], [5.76, 1.92, 24.5], [3.83, 1.91, 25.86], [3.82, 0.03, 27.29], [5.82, 11.48, 28.55], [6.31, 1.91, 29.79], [5.75, 3.69, 8.05], [5.76, 1.66, 6.9], [5.76, 6.06, 8.28], [3.84, 5.74, 9.57], [3.84, 3.82, 10.92], [5.76, 3.84, 12.28], [5.76, 5.76, 13.63], [3.84, 5.76, 14.99], [3.84, 3.84, 16.35], [5.76, 3.84, 17.71], [5.76, 5.76, 19.06], [3.84, 5.76, 20.42], [3.84, 3.84, 21.78], [5.76, 3.84, 23.14], [5.76, 5.76, 24.5], [3.83, 5.75, 25.89], [3.79, 3.8, 27.26], [5.79, 3.82, 28.49], [5.69, 5.66, 29.94], [5.75, 7.53, 8.05], [5.76, 5.5, 6.9], [5.76, 9.9, 8.28], [3.84, 9.58, 9.57], [3.84, 7.66, 10.92], [5.76, 7.68, 12.28], [5.76, 9.6, 13.63], [3.84, 9.6, 14.99], [3.84, 7.68, 16.35], [5.76, 7.68, 17.71], [5.76, 9.6, 19.06], [3.84, 9.6, 20.42], [3.84, 7.68, 21.78], [5.76, 7.68, 23.14], [5.76, 9.6, 24.5], [3.84, 9.63, 25.88], [3.83, 7.71, 27.23], [5.74, 7.61, 28.62], [5.99, 9.55, 29.9], [5.75, 11.37, 8.05], [5.76, 9.34, 6.9], [1.52, 3.2, 43.54], [7.48, 4.88, 43.37], [2.07, 5.89, 43.06], [3.57, 3.97, 41.75], [5.88, 4.88, 41.38], [0.47, 3.94, 41.07], [2.01, 5.77, 39.82], [4.35, 4.87, 39.48], [6.68, 5.78, 39.18], [0.51, 3.96, 37.9], [2.85, 4.85, 37.58], [1.34, 6.84, 37.27], [6.7, 5.79, 35.99], [1.35, 4.9, 35.67], [3.66, 5.83, 35.33], [1.39, 6.85, 34.06], [7.56, 4.93, 33.75], [2.28, 4.09, 33.42], [3.74, 5.77, 31.87], [5.92, 4.77, 32.01], [0.14, 6.11, 31.47], [1.52, 8.96, 43.54], [7.48, 10.64, 43.37], [2.07, 0.13, 43.06], [3.57, 9.73, 41.75], [5.88, 10.64, 41.38], [0.47, 9.7, 41.07], [2.01, 0.01, 39.82], [4.35, 10.63, 39.48], [6.68, 0.02, 39.18], [0.51, 9.73, 37.9], [2.85, 10.61, 37.58], [1.34, 1.08, 37.27], [6.71, 11.51, 36.02], [1.33, 10.63, 35.69], [3.68, -0.0, 35.37], [1.35, 1.11, 34.17], [7.5, 10.54, 33.76], [2.1, 9.62, 33.54], [3.63, 0.09, 32.46], [5.92, 10.8, 31.89], [0.87, 11.45, 31.69], [5.36, 6.08, 43.54], [3.64, 7.76, 43.37], [5.91, 8.77, 43.06], [7.41, 6.85, 41.75], [2.04, 7.76, 41.38], [4.31, 6.82, 41.07], [5.85, 8.65, 39.82], [0.51, 7.75, 39.48], [2.84, 8.66, 39.18], [4.35, 6.84, 37.9], [6.69, 7.73, 37.58], [5.18, 9.72, 37.27], [2.89, 8.65, 35.95], [5.17, 7.75, 35.63], [7.54, 8.62, 35.35], [5.15, 9.72, 34.09], [3.71, 7.73, 33.53], [6.05, 6.92, 33.44], [7.57, 8.89, 31.8], [2.05, 7.7, 31.7], [4.02, 9.21, 31.42], [5.36, 0.32, 43.54], [3.64, 2.0, 43.37], [5.91, 3.01, 43.06], [7.41, 1.09, 41.75], [2.04, 2.0, 41.38], [4.31, 1.06, 41.07], [5.85, 2.89, 39.82], [0.51, 1.99, 39.48], [2.84, 2.9, 39.18], [4.35, 1.08, 37.9], [6.69, 1.97, 37.58], [5.18, 3.96, 37.27], [2.86, 2.93, 36.02], [5.19, 1.99, 35.73], [7.51, 2.94, 35.38], [5.2, 4.0, 34.21], [3.68, 2.04, 33.87], [6.1, 1.08, 33.61], [7.58, 2.88, 32.35], [2.2, 2.05, 31.93], [4.79, 2.55, 31.67]], "largest_force_eV_per_A": 0.016}, "notes_on_the_results": {"warnings": ["Alone, the slab of Si has rearranged, moving an atom of Si by 1.2 Å. Its bare levels are that slab's, and the work is measured against it."]}, "run_times": ["structure search with the learned potential PET-MAD and D3 (198 atoms): 546 s on 16 vCPUs (AMD EPYC).", "r²SCAN+rVV10 potentials and edges of a bulk crystal in our DFT code (2 atoms): 5 s on 16 vCPUs (Intel Xeon).", "HSE06 band edges of a bulk crystal in our DFT code (2 atoms): 6 s on 16 vCPUs (Intel Xeon).", "r²SCAN+rVV10 relaxation of a slab in our DFT code, 3 runs (84 to 198 atoms): 86 to 624 s each on 16 vCPUs (AMD EPYC, Intel Xeon).", "r²SCAN+rVV10 single point of a slab in our DFT code, 3 runs (84 to 198 atoms): 77 to 355 s each on 16 vCPUs (AMD EPYC)."]}